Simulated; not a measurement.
{"formula": "LaCu2GeP", "space_group": "P4/nmm", "property": "plasma frequency and Fermi velocity", "method": {"name": "r²SCAN", "program": "The DFT code and BoltzTraP2 26.3.1", "known_error": "In our tests on 28 metals, its plasma frequencies missed the measured ones by 13% in the median and were mostly too high, most of all in the magnets Fe and FeSn, at 1.7 and 2.6 times the measured."}, "notes": ["The sums over the Fermi surface are at 300 K, without spin–orbit coupling. The plasma frequency is Drude's, unscreened. All electrons are taken to have one mean free path λ, which isn't calculated. Correlations that make electrons heavier are left out."], "caution": "Some of these results are doubtful; see the notes after them.", "values": {"plasma_frequency_eV": 3.1, "rms_fermi_velocity_1e5_m_per_s": 7.71, "resistivity_times_mean_free_path_1e-16_ohm_m2": 44.5, "lowest_plasma_frequency_eV": 1.05, "highest_plasma_frequency_eV": 3.73, "resistivity_times_mean_free_path_along_best_axis_1e-16_ohm_m2": 31.9, "resistivity_times_mean_free_path_along_worst_axis_1e-16_ohm_m2": 210}, "structure": {"origin_choice": 2, "cell": {"a": 4.164, "c": 9.934}, "sites": [["La", "2c", 0.25, 0.25, 0.2425], ["Cu", "2a", 0.75, 0.25, 0], ["Cu", "2c", 0.25, 0.25, 0.6364], ["Ge", "2b", 0.75, 0.25, 0.5], ["P", "2c", 0.25, 0.25, 0.8703]], "relaxed_in": "r²SCAN", "starting_structure": "a guess, made by putting other elements into another crystal's structure, and relaxing or resizing it with learned potentials"}, "ground_state": {"method": "r²SCAN", "program": "dft", "energy_above_hull_meV_per_atom": 0, "magnetic_order": "none"}, "notes_on_the_results": {"notes": ["The plasma frequency is 3.73 eV in the ab plane and 1.05 along c, with a root mean square of 3.10. On their own k-mesh, these sums have 0.11 states per eV and atom at the Fermi level.", "The resistivity times λ is 31.9 × 10⁻¹⁶ Ω m² in the ab plane and 210 along c, with a harmonic mean of 44.5.", "These figures aren't quite converged: between the two densest k-meshes that were used, the lowest, the middle and the highest plasma frequency differ by 0.01, 0.18 and 0.18 eV, and their root mean square by 5%.", "A check of the slopes at some points suggests that the interpolation makes the plasma frequency about 4% too low."]}, "run_times": {"this_property": ["r²SCAN single point with band energies (10 atoms, 256 k-points, bands at 56 k-points): 16 s on 4 vCPUs (AMD EPYC).", "r²SCAN single point with band energies, 28 runs (10 atoms, 256 k-points): from 9 s (bands at 126 k-points) to 33 s (bands at 1,188 k-points) on 16 vCPUs (AMD EPYC), summing to 11 min.", "BoltzTraP2, band interpolation and Boltzmann transport, 5 runs (10 atoms, 5 bands): from 4 s (126 irreducible k-points) to 37 s (1,904 irreducible k-points) on 4 vCPUs (AMD EPYC), summing to 61 s.", "BoltzTraP2, band interpolation and Boltzmann transport, 2 runs (10 atoms, 5 bands): 2.1 min (5,244 irreducible k-points) and 18 min (14,256 irreducible k-points) on 32 vCPUs.", "Together these used 14 vCPU-hours."]}}